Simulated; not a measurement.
{"reaction": "Rh(Me-amd)(CO)2 + CH3SH → Rh(CH3S)(CO)2 + HMe-amd", "what": "Protolysis in the gas: the CH3S of CH3SH takes the place of Me-amd on Rh, and that leaves with its H.", "abbreviations": {"HMe-amd": "N,N'-dimethylacetamidine, C4H10N2", "Me-amd": "N,N'-dimethylacetamidinate, C4H9N2"}, "about": "One reaction of two uncharged molecules in the gas. The first is a precursor for atomic layer or chemical vapour deposition, a fragment of one or the product of its earlier exchanges, and the other a co-reactant, etchant, by-product or radical that it may meet. Such reactions run where doses overlap, and are only analogues of those on a surface. The reaction was listed by rule, so the same pair may react faster in another way, and its molecules may never have been made. Each is taken as a monomer, though some, such as BH3 and many of Al's, dimerise. Formulas show which atoms are joined, and no multiple bonds.", "method": {"program": "PySCF 2.15.1, in Gaussian basis sets with density fitting. Elements beyond Kr have scalar-relativistic core potentials, and lighter ones no relativity.", "search": "The learned potential OrbMol-v2 searched each molecule's shapes, conformers and spins. It sought the path from random guesses with the bonds half made, and by drawing the free molecules together, and followed each saddle down on both sides. Isomers of one complex are taken to interconvert freely.", "structures": "The lowest few forms of each molecule and the lowest path's saddles were relaxed in ωB97X-D3(BJ), in def2-TZVP with def2-SVP on C and H. So were that path's intermediates, and the reactants' complex and the deepest one where the potential binds them by over 34 kJ/mol, in one whole spin. That functional also gave the harmonic vibrations (by finite differences), the dipoles, the Mayer bond orders and the Hirshfeld charges, whose free atoms are spherical, spin-restricted Hartree–Fock ones.", "energies": "Single points on those structures in def2-TZVPD, with no counterpoise correction. ωB97M-V is the main method, and each molecule has the spin that is lowest in it. Open shells are unrestricted, and so is a singlet saddle, pair's complex or molecule with a partly filled d shell, where ωB97X-D3(BJ) finds that lower. Those states were tested for stability only in that functional, from which the others start. The d⁰ molecules of Cr, Ru and Os were tested too, unless a doubt says otherwise, but are taken as open shells only where all four functionals prefer that by 8 kJ/mol or more, since exact exchange favours it. Other singlet molecules are restricted and untested. r²SCAN has no exact exchange, and usually puts barriers too low. Spin–orbit coupling is left out, but for the levels of free O, OH and halogen atoms, which are from separate first-order PBE0 runs in our DFT code.", "thermal_terms": "Ideal gases at 1 bar, of rigid rotors with unscaled harmonic vibrations, each in one conformer. The entropy of modes under about 100 cm⁻¹ is damped by Grimme's formula. All the methods share these terms.", "rates": "Transition-state theory from the free reactants over each saddle, with Eckart's tunnelling. That is in series with their meeting, as hard spheres 5 Å across, and with the products' parting, by detailed balance with such a meeting (or for a single product, with its falling apart at kT/h). They're forward rates, in the limit of high pressure, with any complex in a steady state. An error of 10 kJ/mol changes one eightfold at 300 °C. The shared entropies' error can be tenfold too, and isn't in the spread."}, "known_errors": ["Against measurements on small molecules, ωB97M-V missed three of our five marks. Its reaction enthalpies are off by 7 kJ/mol on average (8%) in 27 cases with no transition metal, which passed, and by 20 (24%) in 14 with one, which missed. Its 16 rates of abstraction are off threefold on average, which passed. Its 12 other rates are off twentyfold, and their changes between like cases by 106%, which missed. The worst are its only two of transition metals: Ti(NMe2)4 with NH3 is ten million times too slow, for no known reason, and Fe(CO)4 with H2, which changes spin, 20,000 times too fast. Its 20 activation energies are off by 7 kJ/mol (42%), which missed. In that order CCSD(T), which lacks that Ti case, is off by 6%, 16%, elevenfold, eightfold and 21%. Four more cases have no calculated rate. Nearly all the rates are of silanes and germanes, and none is of Mo, W, Ru, Rh or Ir, nor of an exchange between centres, a silylation, an addition to an oxo or a transfer of O.", "In 47 random cases with a rate, most of them small, a separate search from other random starts gave one over ten times higher in 1 (2%), by 300,000 times, and over ten times lower in 2.", "DFT refines only the potential's lowest saddle for a stage, unless that fails. "], "molecules": {"Rh(Me-amd)(CO)2": {"spin": "singlet", "reacting_bonds": ["Rh–N 2.07 Å, order 0.47; summed over that group's 2 donor atoms, 0.93"], "charges_e": ["Rh +0.22"], "dipole_D": 3.68, "symmetry_number": 1}, "CH3SH": {"spin": "singlet", "reacting_bonds": ["H–S 1.34 Å, order 0.98"], "dipole_D": 1.59, "symmetry_number": 1}, "Rh(CH3S)(CO)2": {"spin": "singlet", "reacting_bonds": ["Rh–S 2.26 Å, order 0.79"], "charges_e": ["Rh +0.16"], "dipole_D": 2.48, "symmetry_number": 1}, "HMe-amd": {"spin": "singlet", "reacting_bonds": ["H–N 1.00 Å, order 0.97"], "dipole_D": 2.53, "symmetry_number": 1}}, "reaction_enthalpy_at_298_K_kJ_mol": {"ωB97M-V": 48.8, "PW6B95-D3(BJ)": 44.4, "PBE0-D3(BJ)": 46.6, "r²SCAN-D4": 53.3, "range": "8.9 kJ/mol, 18% of their mean size", "signs": "agree"}, "of_which_zero_point_kJ_mol": 6.8, "reaction_entropy_at_298_K_J_mol_K": 13.4, "ωB97M-V_reaction_free_energy_at_1_bar_kJ_mol": {"100 °C": 43.2, "200 °C": 40.9, "300 °C": 38.5, "400 °C": 36.0}, "paths": [{"whole_spin": "singlet", "tries": 128, "path": "The lowest found. A lower one may exist.", "stages": [{"saddle_between": "the reactants' complex and the products' complex, by descents on the potential, whose saddle is like this one", "imaginary_mode_cm-1": "49i", "enthalpy_over_the_free_reactants_at_298_K_kJ_mol": {"ωB97M-V": 17.5, "PW6B95-D3(BJ)": 18.7, "PBE0-D3(BJ)": 12.9, "r²SCAN-D4": 9.1, "range": "9.6 kJ/mol, 66% of their mean size", "signs": "agree"}, "of_which_zero_point_kJ_mol": 3.8, "entropy_at_298_K_J_mol_K": -172.8, "parting": ["Rh–N 2.06 Å, order 0.41; summed over that group's 2 donor atoms, 0.65", "H–S 1.34 Å, order 0.94"], "forming": ["Rh–S 2.51 Å, order 0.44", "H–N 2.62 Å, order 0.00"], "charge_on_the_first_reactants_atoms_e": -0.17, "structure_Å": "Rh 0.00 0.00 0.00; C 1.93 -0.60 2.49; H 2.70 -0.87 1.76; H 2.43 -0.04 3.30; H 1.53 -1.53 2.93; N 0.92 0.20 1.83; C -0.07 0.82 2.50; C -0.05 0.92 4.01; H 0.92 1.30 4.36; H -0.18 -0.08 4.45; H -0.84 1.57 4.38; N -1.01 1.29 1.72; C -2.20 1.91 2.24; H -2.80 1.23 2.88; H -2.00 2.82 2.83; H -2.85 2.20 1.40; C -0.98 -0.04 -1.59; O -1.59 -0.03 -2.56; C 0.29 -1.82 -0.06; O 0.51 -2.95 -0.08; C -0.33 3.32 -0.94; H -0.66 3.08 -1.96; H -1.15 3.14 -0.23; H -0.01 4.37 -0.91; S 1.04 2.22 -0.56; H 1.19 2.56 0.73"}], "lowest_complexes_found": [{"what": "the products' complex", "enthalpy_over_the_free_reactants_at_298_K_kJ_mol": {"ωB97M-V": -96.9, "PW6B95-D3(BJ)": -96.1, "PBE0-D3(BJ)": -104.4, "r²SCAN-D4": -102.8, "range": "8.3 kJ/mol, 8% of their mean size", "signs": "agree"}, "entropy_at_298_K_J_mol_K": -162.8, "parting": ["Rh–N 2.11 Å, order 0.36", "H–S 2.91 Å, order 0.02"], "forming": ["Rh–S 2.31 Å, order 0.87", "H–N 1.01 Å, order 0.93"], "charge_on_the_first_reactants_atoms_e": 0.18}]}], "rates": {"°C": [100, 200, 300, 400], "log10_rate_constant_cm3_per_molecule_and_s": {"ωB97M-V": [-17.9, -17.3, -16.8, -16.5], "PW6B95-D3(BJ)": [-18.1, -17.4, -16.9, -16.6], "PBE0-D3(BJ)": [-17.3, -16.8, -16.4, -16.1], "r²SCAN-D4": [-16.9, -16.4, -16.1, -15.8], "range": [1.2, 1.0, 0.8, 0.8]}, "ωB97M-V_log10_chance_per_collision": [-8.5, -7.9, -7.5, -7.2], "ωB97M-V_limited_at_300_°C_by": "a saddle", "ωB97M-V_tunnelling_factor_at_the_highest_saddle": [1.0, 1.0, 1.0, 1.0]}, "run_times": ["search over shapes, conformers and spins, with the learned potential OrbMol-v2, 4 runs (6 to 20 atoms): 18 to 113 s each on 4 vCPUs (AMD EPYC, Intel Xeon).", "ωB97X-D3(BJ) relaxations and vibrations, and single points in four functionals, in PySCF (20 atoms): 1,319 s on 16 vCPUs (AMD EPYC).", "ωB97X-D3(BJ) relaxations and vibrations, and single points in four functionals, in PySCF (6 atoms): 39 s on 4 vCPUs (AMD EPYC).", "ωB97X-D3(BJ) relaxations and vibrations, and single points in four functionals, in PySCF, 2 runs (10 to 16 atoms): 518 to 1,157 s each on 8 vCPUs (AMD EPYC, Intel Xeon).", "search for a reaction's path, with the learned potential OrbMol-v2, 2 runs (26 atoms): 693 to 1,118 s each on 16 vCPUs (AMD EPYC, Intel Xeon).", "ωB97X-D3(BJ) saddle search and vibrations, and single points in four functionals, in PySCF (26 atoms): 6,132 s on 16 vCPUs (Intel Xeon).", "ωB97X-D3(BJ) relaxation of a complex, its vibrations, and single points in four functionals, in PySCF (26 atoms): 8,607 s on 16 vCPUs (Intel Xeon)."]}